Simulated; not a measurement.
{"material": "perovskite SrTiO₃ with 2 Ca for Sr and 2 Hf for Ti in 8 formula units, with its cations in a quasi-random order, stress-free", "wanted": "its energy against competing phases", "series": ["perovskite SrTiO₃ with 2 M for Sr and 2 Hf for Ti in 8 formula units, with its cations in a quasi-random order, stress-free: M changes", "perovskite SrTiO₃ with 2 Ca for Sr and 2 M for Ti in 8 formula units, with its cations in a quasi-random order, stress-free: M changes", "perovskite SrTiO₃ with 2 Ca for Sr in 8 formula units, made neutral, with its cations in a quasi-random order, stress-free: what makes it neutral changes", "perovskite SrTiO₃ with n times 1 Ca for Sr and 1 Hf for Ti, with its cations in a quasi-random order, stress-free: the share changes", "perovskite ATiO₃ with 2 Ca for A and 2 Hf for Ti in 8 formula units, with its cations in a quasi-random order, stress-free: A changes"], "method": "Plane-wave PAW DFT in VASP 6.6.1 (a patched build, r10), at 0 K and without spin, in a neutral periodic cell, Sr₆Ca₂Ti₆Hf₂O₂₄. It has a cutoff of 600 eV, mostly the GW potentials, a correction for Pulay stress, and 8 k-points, moved a quarter of a step off Γ. Its cations' order is the one in that cell whose pair correlations are nearest to a random alloy's. The learned potential PET-MAD searched for distortions from 34 shaken starts, and PBEsol relaxed its lowest 3 minima and went on from the lowest. As the cell repeats, its added Ca and Hf atoms form endless rows of sites under 4 Å apart. Each functional relaxed the atoms and the lattice itself, and went on downhill wherever a vibration at Γ was unstable, alone or with a strain, whose stiffness was taken from the learned potential. So only distortions with this cell's period were tried. Each other phase has its own search and relaxations, in a cell and on a k-mesh of its own. HSE06's energies are for the r²SCAN+rVV10 structures, as PBEsol's on a fine k-mesh plus the hybrid's change from it on a coarse one.", "definitions": "A formula unit is that of the undoped host, SrTiO₃, with its share of any added or missing atoms. Energies have no zero-point or thermal part, and no surfaces. A cell's framework is the bonds of the cations on Ti's sites, up to 1.3 times each one's mean length. The cell counts as its phase while it keeps most of the ideal framework's bonds, gains few others, and keeps roughly its shape, so it may be tilted, distorted, or rebuilt around a dopant. Coordinations are Hoppe's effective ones. Other compounds of these elements, which weren't tried, may lie lower.", "known_errors": ["These energies have no check against measurements for such oxides.", "In four cases, finer k-meshes moved these energies by up to 1.5 meV per formula unit (6% of that difference), and HSE06's by up to 4 meV (1% of that one).", "A doped cell is one arrangement, and not an average over them. So the arrangement, and the cell's shape, can decide the sign of a change, and of a trend with the share.", "The learned potential slightly favours polar forms. Of the first 135 cells that were searched again from another seed, two ended lower, by 1 and 4 meV per formula unit. "], "a_formula_unit_could_split_into": {"perovskite SrTiO₃": 0.75, "perovskite CaHfO₃": 0.25}, "its energy over the compounds into which it could split, in meV per formula unit": {"r²SCAN+rVV10": 106.4, "PBEsol": 96.3, "LDA": 111.2, "HSE06": 98.5, "methods_agree_on_the_sign": "yes"}, "each_phase_in_r²SCAN+rVV10": {"perovskite": {"space_group": "P1", "a_b_c_A": [3.956, 3.916, 3.917], "volume_per_formula_unit_A3": 60.68, "mean_bond_A_and_coordination": {"Ca": [2.552, 8.1], "Sr": [2.689, 9.8], "Ti": [1.946, 5.6], "Hf": [2.056, 6.0]}, "framework's_bonds": {"ideal": 48, "lost": 0, "new": 0}, "largest_shift_from_an_ideal_site_A": 0.55, "HSE06_gap_eV": 3.97}, "perovskite SrTiO₃": {"space_group": "Cc", "a_b_c_A": [3.899, 3.899, 3.894], "volume_per_formula_unit_A3": 59.2, "mean_bond_A_and_coordination": {"Sr": [2.743, 11.7], "Ti": [1.949, 5.9]}, "framework's_bonds": {"ideal": 24, "lost": 0, "new": 0}, "largest_shift_from_an_ideal_site_A": 0.13, "HSE06_gap_eV": 3.49}, "perovskite CaHfO₃": {"space_group": "Pnma", "a_b_c_A": [3.98, 3.98, 3.971], "volume_per_formula_unit_A3": 62.87, "mean_bond_A_and_coordination": {"Ca": [2.443, 6.4], "Hf": [2.079, 6.0]}, "framework's_bonds": {"ideal": 24, "lost": 0, "new": 0}, "largest_shift_from_an_ideal_site_A": 0.62, "HSE06_gap_eV": 6.17}}, "run_times": ["a search with the learned potential PET-MAD, 3 runs (20 to 40 atoms): 56 to 173 s each on 16 vCPUs (AMD EPYC, Intel Xeon).", "PBEsol relaxation in VASP, 4 runs (40 atoms): 614 to 805 s each on 32 vCPUs (AMD EPYC, Intel Xeon).", "PBEsol forces on displaced atoms in VASP, 13 runs (40 atoms): 1,189 to 2,922 s each on 32 vCPUs (AMD EPYC, Intel Xeon).", "r²SCAN+rVV10 relaxation in VASP (40 atoms): 1,723 s on 32 vCPUs (AMD EPYC).", "PBEsol permittivity and Born charges by perturbation theory in VASP, 2 runs (40 atoms): 1,191 to 1,206 s each on 32 vCPUs (AMD EPYC).", "r²SCAN+rVV10 forces on displaced atoms in VASP, 8 runs (40 atoms): 851 to 1,488 s each on 32 vCPUs (AMD EPYC, Intel Xeon).", "r²SCAN+rVV10 relaxation under constant forces in VASP, 4 runs (40 atoms): 1,254 to 3,053 s each on 32 vCPUs (AMD EPYC, Intel Xeon).", "r²SCAN+rVV10 levels on a fine mesh in VASP (40 atoms): 879 s on 32 vCPUs (AMD EPYC).", "PBEsol relaxation under constant forces in VASP, 2 runs (40 atoms): 560 to 733 s each on 32 vCPUs (AMD EPYC, Intel Xeon).", "PBEsol levels on a fine mesh in VASP, 2 runs (40 atoms): 732 to 749 s each on 32 vCPUs (AMD EPYC).", "LDA relaxation in VASP (40 atoms): 716 s on 32 vCPUs (AMD EPYC).", "LDA forces on displaced atoms in VASP, 3 runs (40 atoms): 702 to 1,921 s each on 32 vCPUs (AMD EPYC, Intel Xeon).", "LDA permittivity and Born charges by perturbation theory in VASP (40 atoms): 1,065 s on 32 vCPUs (AMD EPYC).", "LDA relaxation under constant forces in VASP, 2 runs (40 atoms): 486 to 521 s each on 32 vCPUs (AMD EPYC).", "LDA levels on a fine mesh in VASP (40 atoms): 598 s on 32 vCPUs (AMD EPYC).", "HSE06 single point in VASP, 3 runs (20 to 40 atoms): 371 to 1,762 s each on 32 vCPUs (AMD EPYC).", "dielectric-dependent hybrid single point in VASP (40 atoms): 1,215 s on 32 vCPUs (AMD EPYC).", "PBEsol relaxation in VASP, 4 runs (20 atoms): 111 to 316 s each on 16 vCPUs (AMD EPYC).", "PBEsol forces on displaced atoms in VASP, 4 runs (20 atoms): 459 to 1,289 s each on 16 vCPUs (AMD EPYC, Intel Xeon).", "r²SCAN+rVV10 relaxation in VASP, 3 runs (20 atoms): 293 to 1,237 s each on 16 vCPUs (AMD EPYC).", "PBEsol permittivity and Born charges by perturbation theory in VASP, 2 runs (20 atoms): 519 to 1,308 s each on 16 vCPUs (AMD EPYC).", "r²SCAN+rVV10 forces on displaced atoms in VASP, 5 runs (20 atoms): 593 to 840 s each on 16 vCPUs (AMD EPYC).", "LDA relaxation in VASP, 2 runs (20 atoms): 231 to 856 s each on 16 vCPUs (AMD EPYC).", "LDA forces on displaced atoms in VASP, 4 runs (20 atoms): 135 to 367 s each on 16 vCPUs (AMD EPYC).", "PBEsol levels on a fine mesh in VASP, 2 runs (20 atoms): 176 to 204 s each on 16 vCPUs (AMD EPYC)."]}